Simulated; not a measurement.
{"film": "amorphous In–Al–Zn oxide (In:Al:Zn = 3:1:2)", "defect": "an oxygen vacancy", "series": "Oxygen vacancies in amorphous In–Al–Zn oxide (In:Al:Zn = 3:1:2), from site to site", "method": "Plane-wave PAW DFT in our DFT code, at the one k-point (¼, ¼, ¼) and at the film's own fixed lattice. r²SCAN found the structures, with the middle of a smooth cutoff at 330 eV in the searches and then at 540 eV. HSE06, DD-PBE0 and HISS are single points at those structures, at 510 eV. DD-PBE0 has 1/ε∞ = 0.274 of exact exchange, by the film's calculated ε∞, and HISS is a double range-separated hybrid. An even number of electrons was relaxed without spin, and then tested for a lower magnetic state in r²SCAN, but in the hybrids only at saddles with a narrow gap. \"HSE06, relaxed\" is no single point, but has each structure converged again in HSE06. At each charge DFT relaxed starting structures about the site, and for a full shell that stayed there a learned potential proposed more. The lowest form at the site was taken, which needn't be the lowest in the cell. Where hops were searched, it then settled, step by step, into any lower minimum that it reaches with its electrons kept, either over less than 0.2 eV or, if that minimum is no hop away, by a way no higher than its lowest hop. Values are for the settled form unless they say otherwise. A vacancy lies at that O site of the perfect film which is left over when all O are matched to those by the least movement, so it can move while trapped electrons stay on some of the same metals. An ionised one often settles at another site, and its main level then includes that move. Annealing, which wasn't done, would let an ionised one find lower sites and the glass close up further about it, and so raise its levels. Where no other start held two electrons, some moved metals or an O by 1 to 3 Å to make room for them, and how fast such a form arises is unknown. A hop moves an O or H by over 1.5 Å to another site, or changes what an H is bonded to. It keeps any trapped electrons at every minimum and saddle on its way, and in r²SCAN has a barrier back of at least 0.15 eV. Its barrier is r²SCAN's highest saddle over the start, with no zero-point energy or correction for images. Where it has several, those within 0.1 eV of that one were tested too, and some lower ones, as where its prefactor is large. Its rate adds the waiting time over any of them that lengthens the wait by a quarter or more in some method. An untested one may still be the slowest. A rate is along that one way, and counts no time in any minimum but the start. A hop's end may fall further. A single hop may be undone, so these aren't the activation energies of diffusion. Climbing-image nudged elastic bands (NEBs) ran towards the likeliest neighbouring minima. A saddle was sought at each hump, and any that converged was relaxed down both sides, until saddles, or NEBs with no hump, joined the two ends, or a few rounds had run. The lowest hops found are given, with each sort of end in turn. Rates are from harmonic transition-state theory with quantum modes and no thermal expansion, times Skodje and Truhlar's tunnelling factor for a parabolic barrier. A prefactor is one saddle's rate divided by exp(−barrier/kT), so it includes the zero-point energy, which the barrier leaves out. Every method's rate has r²SCAN's prefactor, in which any other mode within 15 cm⁻¹ of zero counts as 15. The modes are the whole cell's, at the lower cutoff. Structures and charges are r²SCAN's. A metal counts as bonded to O and to H within 2.65 and 2.45 Å for In, 2.35 and 2.2 Å for Al and 2.5 and 2.25 Å for Zn. A bond to O is broken or made if it passes that by 0.15 Å on both sides. Coordinates are in Å from the O, the vacant site, the H or the middle of two H.", "film's_making": "The film is modelled by 6 cubic and periodic cells of 154 atoms, with no surface and no hydrogen of their own. They're fully oxidised (In at +3, Al at +3, Zn at +2), so no cation dopes them, and they have no carriers. A learned potential cooled each from a melt, at 30 K/ps from 1,900 to 700 K, at no pressure. Its cations began mixed at random, and cells so small can't show whether they would separate. r²SCAN relaxed the cells to zero pressure, though a cube keeps a shear stress, mostly of 1 to 2 GPa, and aged them: it put a vacancy (neutral, and +2) or a proton at each O, or a hydride beside each metal atom, relaxed, undid that and relaxed again, and kept forms that were over 0.04 eV lower with no O–O or metal–metal bond. A wider search can still find lower ones. A sputtered or ALD film isn't made so, and its structure may differ.", "known_errors": "A random sample of defects was repeated, across some tens of amorphous oxides of In or Sn with various other cations. At the same structures, 55 r²SCAN barriers differed in VASP by 0.04 eV (root mean square; 5% of their mean). Against the RPA at the same structures, 227 barriers differed by 14% of their mean in r²SCAN, 8% in HSE06, 7% in DD-PBE0 and 18% in HISS (root mean squares). On average r²SCAN's were 7% lower, and HISS's 7% higher. The following tests are of the same methods in amorphous In–Ga–Zn oxides, and not in this film. At 34 sites r²SCAN's search was repeated with twice the effort and another seed. Of their 50 lowest barriers, 37 stayed within 0.05 eV. The rest moved by a median of 24%, and three several-fold, mostly as the defect began in another form. At the full cutoff and with opposite finite differences, 12 hops' r²SCAN prefactors moved by 0.08 of a decade (root mean square; 20%), but the harmonic approximation itself wasn't tested. Converged again in cells eight times as large, in r²SCAN at the lower cutoff, 61 barriers moved by 0.10 eV (root mean square; 12% of their mean), and most where the defect rearranges the film widely. Nine more had saddles whose filled level lay over r²SCAN's conduction edge or within 0.3 eV of it, and at least four of those ionised. Even with their electrons kept at the defect, the nine fell by 25% on average (17% in HSE06 at those structures), and two by over 75%. ", "lab_check": "Nothing that this method gives for defects in this film has been checked against measurements. Against six measured amorphous oxides with Sn or Mg, HSE06's gaps were on average 31% too narrow, and HISS's and DD-PBE0's 12 and 15% off (root mean squares). What follows is of the same method in oxides of In, Ga and Zn alone. We found no measured barrier or rate that is known to be this defect's, so these values are unchecked. Models of films' anneals and transistors' drift that were built on like calculations have missed their tests against measurements.", "cell": {"atoms": "In33 Al11 Zn22 O88", "side_Å": 12.46, "film's_density_g/cm³": 5.88}, "site": "cell 4, site 103 (In2Zn), an O that was chosen at random, apart from its cell's others", "charges": [{"charge": "+2", "start": {"vacant_O_site_in_the_perfect_film,_which_isn't_the_chosen_one": {"its_metals_(and_how_many_O_each_has)": "In at 2.04 Å (5 O), In at 2.11 Å (6 O), In at 2.15 Å (6 O)", "Bader_charge_e": -1.25, "electron's_potential_energy_over_the_mean_at_O_eV": 0.43}}, "search": "21 relaxations at neighbouring places, 45 NEBs and 42 saddles", "hops": [{"hop": "the vacancy moves", "saddles_on_the_way": 1, "film's_change": {"furthest_move": "O by 2.77 Å", "move_over_0.5_Å": "2 O, 1 Zn and 1 In", "bonds_broken": "4 In–O and 1 Zn–O", "bonds_made": "2 In–O and 1 Zn–O"}, "saddle": {"its_unstable_mode_moves_most": "O", "moving_O's_metals": "In at 2.00 Å (5 O), In at 2.01 Å (5 O)", "atoms_within_3.5_Å_of_the_moving_O_xyz": "O 0.00 0.00 0.00; In 0.89 -0.99 -1.49; In -1.38 0.88 1.18; O 2.20 1.37 0.71; O -2.69 -0.46 0.04; In -1.68 -2.28 -0.26; O 2.16 -1.91 0.16; O -1.00 -1.60 -2.20; In 1.09 2.90 -0.38; O -0.62 2.91 0.99; O -0.93 -0.09 3.04; In 2.76 -0.52 1.73; O 2.64 -0.22 -2.26", "imaginary_wavenumber_cm⁻¹": 179}, "end": {"metals_about_the_emptied_site": "In5"}, "end_over_the_start_eV": {"r²SCAN": -0.31, "HSE06": -0.31, "DD-PBE0": -0.3, "HISS": -0.27, "HSE06, relaxed": -0.32}, "barrier_eV": {"r²SCAN": 0.83, "HSE06": 0.91, "DD-PBE0": 0.92, "HISS": 0.98, "HSE06, relaxed": 0.91}, "barrier's_range_across_methods": {"eV": 0.15, "percent_of_their_mean": 17}, "zero-point_change_eV": -0.03, "rates": {"100 °C": {"prefactor_THz": 19.0, "log10_of_the_rate_per_second": {"r²SCAN": 2.1, "HSE06": 1.0, "DD-PBE0": 0.8, "HISS": 0.0, "HSE06, relaxed": 0.9}, "range_in_decades": 2.0}, "250 °C": {"prefactor_THz": 17.0, "log10_of_the_rate_per_second": {"r²SCAN": 5.2, "HSE06": 4.5, "DD-PBE0": 4.3, "HISS": 3.8, "HSE06, relaxed": 4.4}, "range_in_decades": 1.5}, "400 °C": {"prefactor_THz": 16.0, "log10_of_the_rate_per_second": {"r²SCAN": 7.0, "HSE06": 6.4, "DD-PBE0": 6.3, "HISS": 5.9, "HSE06, relaxed": 6.4}, "range_in_decades": 1.1}}}, {"hop": "the vacancy moves", "saddles_on_the_way": 3, "film's_change": {"furthest_move": "O by 2.90 Å", "move_over_0.5_Å": "4 O and 1 Zn", "bonds_broken": "2 In–O and 3 Zn–O", "bonds_made": "3 In–O and 2 Zn–O"}, "saddle": {"its_unstable_mode_moves_most": "O", "moving_O's_metals": "In at 2.13 Å (5 O), In at 2.18 Å (6 O), In at 2.25 Å (5 O)", "atoms_within_3.5_Å_of_the_moving_O_xyz": "O 0.00 0.00 0.00; In 0.10 0.36 2.09; In -1.50 -1.01 -1.23; In 1.99 -1.03 -0.20; O 0.67 -2.32 -1.21; O 0.62 -1.78 1.98; O -2.57 0.83 -1.24; In -0.19 -3.07 0.57; O 2.95 0.53 0.99; O 0.74 2.42 1.91", "imaginary_wavenumber_cm⁻¹": 72}, "end": {"metals_about_the_emptied_site": "In3Zn"}, "end_over_the_start_eV": {"r²SCAN": 0.24, "HSE06": 0.21, "DD-PBE0": 0.21, "HISS": 0.15, "HSE06, relaxed": 0.22}, "barrier_eV": {"r²SCAN": 0.83, "HSE06": 0.96, "DD-PBE0": 0.99, "HISS": 1.08, "HSE06, relaxed": 0.96}, "barrier's_range_across_methods": {"eV": 0.25, "percent_of_their_mean": 26}, "zero-point_change_eV": -0.03, "rates": {"100 °C": {"prefactor_THz": 9.1, "log10_of_the_rate_per_second": {"r²SCAN": 1.7, "HSE06": -0.1, "DD-PBE0": -0.4, "HISS": -1.6, "HSE06, relaxed": -0.1}, "range_in_decades": 3.4}, "250 °C": {"prefactor_THz": 8.5, "log10_of_the_rate_per_second": {"r²SCAN": 4.9, "HSE06": 3.6, "DD-PBE0": 3.4, "HISS": 2.5, "HSE06, relaxed": 3.6}, "range_in_decades": 2.4}, "400 °C": {"prefactor_THz": 8.2, "log10_of_the_rate_per_second": {"r²SCAN": 6.7, "HSE06": 5.7, "DD-PBE0": 5.5, "HISS": 4.8, "HSE06, relaxed": 5.7}, "range_in_decades": 1.9}}}, {"hop": "the vacancy moves", "saddles_on_the_way": 4, "at_the_highest": "a rearrangement on the way", "film's_change": {"furthest_move": "O by 3.55 Å", "move_over_0.5_Å": "3 O and 1 Zn", "bonds_broken": "4 In–O, 1 Al–O and 1 Zn–O", "bonds_made": "6 In–O and 1 Zn–O"}, "saddle": {"its_unstable_mode_moves_most": "O", "moving_O's_metals": "Zn at 1.92 Å (4 O), In at 2.11 Å (5 O)", "atoms_within_3.5_Å_of_the_moving_O_xyz": "O 0.00 0.00 0.00; Zn -0.52 1.61 0.92; In -1.30 -1.61 -0.45; O 1.01 2.59 -0.03; In 0.12 -0.78 2.69; O -1.37 -1.92 1.63; O 0.86 1.22 2.47; In 0.93 1.93 -2.12; In 2.45 1.46 1.01; O 0.47 -2.97 -0.59; In 2.23 -2.16 0.37; O -2.38 1.78 -1.45; O -1.89 -1.25 -2.43; Al -2.22 0.51 -2.63", "imaginary_wavenumber_cm⁻¹": 87}, "end": {"metals_about_the_emptied_site": "In2AlZn"}, "end_over_the_start_eV": {"r²SCAN": -0.21, "HSE06": -0.15, "DD-PBE0": -0.16, "HISS": -0.19, "HSE06, relaxed": -0.16}, "barrier_eV": {"r²SCAN": 0.95, "HSE06": 1.27, "DD-PBE0": 1.32, "HISS": 1.52, "HSE06, relaxed": 1.28}, "barrier's_range_across_methods": {"eV": 0.57, "percent_of_their_mean": 45}, "zero-point_change_eV": -0.11, "other_saddles_that_slow_it": [{"over_r²SCAN's_highest_eV": {"r²SCAN": -0.03, "HSE06": -0.04, "DD-PBE0": -0.04, "HISS": -0.04}, "imaginary_wavenumber_cm⁻¹": 81, "zero-point_change_eV": -0.11, "prefactor_THz": {"100 °C": 8000.0, "250 °C": 5400.0, "400 °C": 4600.0}}], "rates": {"100 °C": {"prefactor_THz": 4200.0, "log10_of_the_rate_per_second": {"r²SCAN": 2.8, "HSE06": -1.6, "DD-PBE0": -2.3, "HISS": -4.9, "HSE06, relaxed": -1.7}, "range_in_decades": 7.7}, "250 °C": {"prefactor_THz": 2900.0, "log10_of_the_rate_per_second": {"r²SCAN": 6.2, "HSE06": 3.1, "DD-PBE0": 2.6, "HISS": 0.8, "HSE06, relaxed": 3.0}, "range_in_decades": 5.5}, "400 °C": {"prefactor_THz": 2400.0, "log10_of_the_rate_per_second": {"r²SCAN": 8.2, "HSE06": 5.7, "DD-PBE0": 5.4, "HISS": 3.9, "HSE06, relaxed": 5.7}, "range_in_decades": 4.2}}, "notes": ["Its prefactor is unusually large, as the modes are much softer at the saddle. The harmonic rate may be too high.", "Its rates count the other saddle given too, while the barrier and the prefactor beside them are those of r²SCAN's highest alone. A height over it is from single points at both saddles, as the search left them, with spin tested only at a narrow gap. Relaxed HSE06 takes HSE06's."]}]}, {"charge": "0", "start": {"vacant_O_site_in_the_perfect_film": {"its_metals_(and_how_many_O_each_has)": "Zn at 1.96 Å (4 O), In at 2.05 Å (6 O), In at 2.08 Å (5 O)", "Bader_charge_e": -1.28, "electron's_potential_energy_over_the_mean_at_O_eV": 0.3}, "trapped_electrons": {"of_the_highest_filled_level": "In with 3 O has 20% (and gains 0.69 e), In with 5 O has 15% (and gains 0.48 e)", "closest_of_those_metals": "In–In at 2.91 Å, against 3.93 in the perfect film"}}, "search": "14 relaxations at neighbouring places, 19 NEBs and 20 saddles", "ionising": "It can give electrons to the conduction band. In r²SCAN the lowest such way found has its top 0.82 eV over the start. That is only an upper bound, and has no rate, since the band lies well over its true edge at this k-point. That way is lower than any hop that was found at this charge, so in r²SCAN it would probably ionise first.", "hops": [{"hop": "the vacancy moves", "saddles_on_the_way": 1, "film's_change": {"furthest_move": "O by 3.03 Å", "move_over_0.5_Å": "2 O and 2 In", "bonds_broken": "4 In–O and 1 Zn–O", "bonds_made": "2 In–O and 1 Zn–O"}, "saddle": {"its_unstable_mode_moves_most": "O", "moving_O's_metals": "In at 2.14 Å (5 O), In at 2.15 Å (4 O), In at 2.17 Å (5 O)", "atoms_within_3.5_Å_of_the_moving_O_xyz": "O 0.00 0.00 0.00; In 0.83 1.08 -1.66; In 0.56 -2.06 0.22; In -1.16 0.44 1.78; Zn 1.92 0.59 1.75; O 0.63 2.06 1.74; O 2.59 -0.04 -1.59; O -2.15 -1.50 -1.63; O -2.96 -0.45 0.78; Zn -0.40 -1.75 -2.77; O 2.62 -1.97 0.43; Zn -2.50 -2.26 0.20; O 0.93 -2.72 -1.77; In -3.09 0.38 -1.33", "imaginary_wavenumber_cm⁻¹": 106}, "end": {"trapped_electrons": {"of_the_highest_filled_level": "In with 3 O has 31% (and gains 0.93 e), In with 5 O has 6% (and gains 0.16 e)", "closest_of_those_metals": "In–In at 3.42 Å, against 3.73 in the perfect film"}, "metals_about_the_emptied_site": "In4"}, "end_over_the_start_eV": {"r²SCAN": 0.28, "HSE06": 0.31, "DD-PBE0": 0.33, "HISS": 0.38, "HSE06, relaxed": 0.29}, "barrier_eV": {"r²SCAN": 1.27, "HSE06": 1.41, "DD-PBE0": 1.52, "HISS": 1.79, "HSE06, relaxed": 1.4}, "barrier's_range_across_methods": {"eV": 0.52, "percent_of_their_mean": 35}, "zero-point_change_eV": -0.03, "rates": {"100 °C": {"prefactor_THz": 31.0, "log10_of_the_rate_per_second": {"DD-PBE0": -7.0}}, "250 °C": {"prefactor_THz": 29.0, "log10_of_the_rate_per_second": {"DD-PBE0": -1.2}}, "400 °C": {"prefactor_THz": 28.0, "log10_of_the_rate_per_second": {"DD-PBE0": 2.1}}}, "notes": ["At the saddle, in r²SCAN, HSE06, HISS and relaxed HSE06, the highest filled level lies over the conduction edge or within 0.3 eV of it, so in a larger cell the band may take its electrons."]}], "notes": ["The search went on past any minimum in which its electrons stayed on the same two metals, or in the same lone pair of a Sn, Sb or Ge, and counted that as its own site.", "The search also has a saddle that r²SCAN converged from a structure to which HSE06 had carried a higher one."]}], "note_on_the_runs": "A run of rough relaxations has up to four, with the time of all and the steps of the longest.", "run_times": ["rough r²SCAN relaxations of a search, in our DFT code, 11 runs (153 atoms): 112 to 688 s each on 4 vCPUs (AMD EPYC, AMD EPYC 9755, Intel Xeon).", "rough r²SCAN bands, with their saddles and descents, in our DFT code, 64 runs (153 atoms): 203 to 3,829 s each on 4 vCPUs (AMD EPYC, AMD EPYC 9755, Intel Xeon).", "r²SCAN saddle search and single point, in our DFT code, 6 runs (153 atoms): 173 to 436 s each on 8 vCPUs (AMD EPYC, AMD EPYC 9755, Intel Xeon).", "single points in HSE06, DD-PBE0, HISS, with the search for lower states, in our DFT code (153 atoms): 796 s on 16 vCPUs (AMD EPYC).", "HSE06 saddle search and single point, in our DFT code, 5 runs (153 atoms): 25 to 48 s each on one H100.", "r²SCAN relaxation and single point, in our DFT code, 4 runs (153 atoms): 194 to 222 s each on 8 vCPUs (AMD EPYC, AMD EPYC 9755).", "single points in HSE06, DD-PBE0, HISS, with the search for lower states, in our DFT code, 7 runs (153 atoms): 35 to 134 s each on one H100.", "HSE06 relaxation and single point, in our DFT code, 4 runs (153 atoms): 22 to 40 s each on one H100.", "the whole cell's rough r²SCAN force constants, by finite differences, in our DFT code, 9 runs (153 atoms): 135 to 196 s each on one H100.", "a rough r²SCAN saddle and its descents, in our DFT code (153 atoms): 463 s on 4 vCPUs (AMD EPYC).", "single points in r²SCAN, HSE06, DD-PBE0, HISS, with the search for lower states, in our DFT code, 5 runs (153 atoms): 37 to 60 s each on one H100."]}